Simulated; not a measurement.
{"property": "cleavage with guests", "host": "InP", "host_structure": "zinc-blende", "plane": "(1 1 0)", "guest": "H between sites", "coverage": "4.05 per nm², which is 1 in 1 of the plane's own cells", "series": ["The cleavage of zinc-blende InP on (1 1 0), with guests between sites, 1 in 1 cell", "The cleavage of zinc-blende InP on (1 1 0), with H between sites"], "definition": "The guests lie in an ordered sheet at the cut. The work of separation is the energy to part the crystal at a cut, per unit area, and so is the sum of the two new faces' energies. The rigid one moves the two sides apart with no atom relaxed, and the traction is its slope with the opening. The relaxed work's change for each guest is the guest's energy on the new face less that in the crystal, which is the segregation energy in Rice and Wang's theory of embrittlement. A negative one weakens the crystal. The number of guests is fixed, as in a fast fracture, and every cell is neutral. The relaxed work takes them from their lowest form in the crystal to their lowest on a face, and the rigid one parts the crystal as it has relaxed around them. The rigid values are those of one cut. The cut one layer further along, or one that leaves the guests on the other half, can be weaker. Other defects of the same atoms in the crystal, such as a guest on a host atom's site, with that atom pushed out, weren't searched, and may be lower. The z axis is the plane's normal, so a slab's upper face is (1 1 0).", "method": "r²SCAN in VASP 6.6.1 (a patched build), on 14 sites that are 14.6 Å thick, in a cell of 4.18 × 5.91 Å, with about 12.5 Å of vacuum once they're apart. The learned potential PET-MAD ranked the plane's cuts, of which r²SCAN's lowest was taken, and searched the clean faces for a reconstruction in this cell. It then relaxed the guest from a grid over the faces and from just under them, and from the crystal's empty spheres and bonds near the cut, in 287 relaxations. r²SCAN relaxed the lowest forms, and every value and structure here is DFT's. In the crystal the plane's lattice and the cell's lean were held, and its height relaxed on the coarser mesh, so the traction at no opening isn't quite zero. Moments were tried with the guest in the crystal and on a face. Proposed forms in which a layer peels off were left out, since in a metastable crystal they begin another phase. So were clean faces on which the search's heat or hard shakes had put an atom on another element's site, or sunk one metal below another, which takes diffusion. The slab's middle, with 2 of its atoms, was held as in the crystal. The rest was relaxed on 16 k-points, and the energy is on 48 k-points, with Gaussian smearing of 0.1 eV and, where its faces differ, a dipole correction. A relaxation had that only if the slab has a gap and its two vacuum levels differ by over 1 eV. The closed cell has the same points in the plane, and its cut was opened by lengthening its third vector, with fewer points along that as it opens. All values are from plane waves to 600 eV and the PAW datasets In_d_GW, P_h and H_GW. Stresses were corrected for the basis's Pulay stress. Moments, parallel on each face, were tried on the atoms that lose bonds, in the rigid cut and in any low slab with a gap under 0.6 eV. A magnetic state is given if it's over 4 meV lower, so where moments are just setting in, a traction can be too high by a few per cent of the peak. PBEsol and r²SCAN+rVV10 repeated the key energies, and the traction at r²SCAN's peak, as single points on its structures, strained to their own lattices, but for r²SCAN+rVV10, which is on r²SCAN's. HSE06 repeated the relaxed work on the unstrained structures and 12 k-points, with r²SCAN's change to the finer mesh added. The other functionals had the starting moments of r²SCAN's magnetic states, and tried no others. But where the guest's odd electron had no moment, HSE06 was also run with the cell's moment held at 1 μB, and the lower state is given. Holding it raised the closed cell by 0.13 eV. Bader's charges are from critic2. Neighbours are listed out to 3.12 Å, or to 1.22 times the nearest one's distance if that is more, and gaps are those on the k-mesh. There is no spin–orbit coupling, zero-point motion or temperature.", "known_errors": "Values of this sort haven't been checked against measurements. In a few tests, a finer k-mesh, a thicker slab or single points in a second code, our DFT code, moved a guest's change in the relaxed work by about 0.01 eV, or under 1% of its cell's work. A harder search of 9 random cases moved none by over 0.01 eV. Those forms are included, but a face, or a guest on a site, may have a lower one too. The changes in the rigid work and the traction depend far more on the guest's form, and on how it lies to the cut: with N in AlN, two equally low forms give the first as 0.0 and −1.0 eV. ", "doubts": ["Some of these results are doubtful; see the notes after them."], "change_in_the_relaxed_work_eV_per_guest": {"r2SCAN": -1.31, "PBEsol": -1.0, "r2SCAN+rVV10": -1.3, "HSE06": -1.36}, "agreement_on_that_change": "The methods agree on the sign. They span 0.36 eV, or 29% of their mean size.", "change_in_the_relaxed_work_percent": {"r2SCAN": -59.0, "PBEsol": -47.6, "r2SCAN+rVV10": -50.0, "HSE06": -64.8}, "change_in_the_rigid_work_eV_per_guest": {"r2SCAN": -1.01, "PBEsol": -0.85, "r2SCAN+rVV10": -1.01}, "change_in_the_peak_traction_percent": {"r2SCAN": -20.5, "PBEsol": -18.8, "r2SCAN+rVV10": -19.1}, "agreement_on_the_traction's_change": "The methods agree on the sign. They span 1.7 percentage points, or 9% of their mean size.", "relaxed_work_of_separation_J_per_m2": {"with_guests": {"r2SCAN": 0.589, "PBEsol": 0.725, "r2SCAN+rVV10": 0.84, "HSE06": 0.479}, "clean": {"r2SCAN": 1.437, "PBEsol": 1.382, "r2SCAN+rVV10": 1.681, "HSE06": 1.361}}, "peak_traction_GPa": {"with_guests": {"r2SCAN": 11.5, "PBEsol": 11.6, "r2SCAN+rVV10": 12.2}, "clean": {"r2SCAN": 14.5, "PBEsol": 14.3, "r2SCAN+rVV10": 15.1}}, "cut": {"bonds_broken_in_the_cell": "2 In–P of 2.56 Å", "outermost_atoms": "1 In + 1 P on both faces", "gap_between_its_atomic_planes_ang": 2.09}, "perfect_crystal_r2SCAN": {"space_group": "F-43m (216)", "conventional_cell_to_which_the_indices_refer": {"a_ang": 5.906}, "gap_eV": 1.02, "atoms": [{"element": "In", "neighbours_ang": "4 P at 2.558", "bader_charge_e": 0.95}, {"element": "P", "neighbours_ang": "4 In at 2.558", "bader_charge_e": -0.95}]}, "guest_in_the_crystal_r2SCAN": {"distance_from_the_cut's_middle_ang": 1.11, "neighbours_ang": "1 P at 1.442, 2 In at 2.847, 2 P at 2.851, 1 In at 2.892", "bader_charge_e": -0.46, "expansion_along_the_normal_ang": 0.26, "gap_eV": 0.0, "starts_on_the_coarser_mesh": [{"start": "one of the search's", "energy_eV": 0.24, "distance_from_the_cut's_middle_ang": 0.31, "neighbours_ang": "1 P at 1.494, 1 In at 2.094"}, {"start": "one of the search's", "ended": "as the one given"}, {"start": "one of the search's", "energy_eV": 0.35, "distance_from_the_cut's_middle_ang": 0.38, "neighbours_ang": "1 P at 1.465, 1 In at 2.684, 2 In at 2.716, 2 P at 2.881, 1 P at 2.956"}, {"start": "a trial of moments on every atom", "energy_eV": 0.19, "distance_from_the_cut's_middle_ang": 0.33, "neighbours_ang": "1 P at 1.489, 1 In at 2.124", "moment_muB": 0.0}, {"start": "a trial of moments on every atom", "energy_eV": 0.26, "distance_from_the_cut's_middle_ang": 0.41, "neighbours_ang": "1 P at 1.455, 1 In at 2.705, 2 In at 2.741, 2 P at 2.855, 1 P at 2.942", "moment_muB": 0.06}, {"start": "the largest empty sphere, with a moment", "energy_eV": 0.76, "distance_from_the_cut's_middle_ang": 1.05, "neighbours_ang": "4 P at 2.562, 1 In at 2.942, 5 In at 2.967", "moment_muB": 0.3}, {"start": "a shake of the best", "energy_eV": 0.0}], "structure": {"cell_ang": [[4.176, 0.0, 0.0], [0.0, 5.906, 0.0], [-2.088, -2.953, 14.875]], "atoms_ang": ["In 2.209 2.783 0.973", "P 0.446 -1.189 0.973", "In 4.039 5.892 3.225", "P 1.965 1.464 3.179", "In 6.156 8.838 5.269", "P 4.063 4.400 5.287", "In 8.233 11.796 7.372", "P 6.145 7.364 7.362", "In 10.321 14.749 9.450", "P 8.233 10.317 9.460", "In 12.421 17.697 11.553", "P 10.328 13.260 11.535", "In 14.480 20.658 13.597", "P 12.406 16.230 13.642", "H 18.287 23.325 0.973"]}}, "guest_on_a_face_r2SCAN": {"face": "upper", "height_over_the_host's_outermost_atom_ang": 0.87, "neighbours_ang": "1 P at 1.416", "bader_charge_e": -0.44, "moment_muB": 0.0, "ionisation_energy_of_the_highest_filled_level_which_may_be_a_surface_state_eV": {"upper_face": 4.38, "lower_face": 4.96}, "moment_muB_per_cell": 1.0, "starts_on_the_coarser_mesh": [{"start": "one of the search's", "energy_eV": 0.2, "face": "upper", "height_over_the_host's_outermost_atom_ang": 0.88, "neighbours_ang": "1 P at 1.416"}, {"start": "one of the search's", "energy_eV": 0.58, "face": "upper", "height_over_the_host's_outermost_atom_ang": 0.15, "neighbours_ang": "1 P at 1.425, 1 P at 2.766, 1 In at 3.006, 1 In at 3.031"}, {"start": "one of the search's", "energy_eV": 0.62, "face": "upper", "height_over_the_host's_outermost_atom_ang": -1.46, "neighbours_ang": "1 P at 1.429, 2 In at 2.612, 1 In at 2.754, 2 P at 2.933"}, {"start": "one of the search's", "energy_eV": 0.7, "face": "upper", "height_over_the_host's_outermost_atom_ang": 0.27, "neighbours_ang": "1 P at 1.420, 1 In at 2.949"}, {"start": "a trial of moments", "ended": "as the one given"}, {"start": "a trial of moments", "face": "upper", "height_over_the_host's_outermost_atom_ang": -1.53, "neighbours_ang": "1 P at 1.426, 2 In at 2.648, 1 In at 2.745, 2 P at 2.908, 1 P at 3.115", "moment_muB": 0.0}, {"start": "a shake of the best", "energy_eV": 0.0}], "structure": {"cell_ang": [[4.176, 0.0, 0.0], [0.0, 5.906, 0.0], [0.0, 0.0, 25.0]], "atoms_ang": ["In 2.084 3.369 6.687", "P -0.004 -1.302 6.030", "In 4.172 5.905 8.248", "P 2.084 1.476 8.355", "In 6.261 8.878 10.453", "P 4.172 4.458 10.400", "In 8.349 11.813 12.515", "P 6.261 7.383 12.515", "In 10.437 14.765 14.613", "P 8.349 10.332 14.598", "In 12.525 17.745 16.657", "P 10.437 13.304 16.718", "In 14.613 20.547 18.938", "P 12.525 16.148 18.675", "H -0.004 5.182 19.810"]}}, "clean_slab_r2SCAN": {"slab_gap_eV": 1.37, "ionisation_energy_of_the_highest_filled_level_which_may_be_a_surface_state_eV": 5.4, "largest_move_from_the_crystal's_sites_ang": 0.61}, "rigid_opening_with_guests_r2SCAN": {"columns": ["opening_ang", "energy_J_per_m2", "traction_GPa", "gap_eV", "largest_moment_muB"], "rows": ["0 | 0.0 | 0.1 | 0.0 | –", "0.25 | 0.131 | 8.93 | 0.0 | –", "0.45 | 0.338 | 11.3 | 0.0 | –", "0.55 | 0.453 | 11.5 | 0.0 | –", "0.65 | 0.568 | 11.3 | 0.0 | –", "0.9 | 0.835 | 9.83 | 0.0 | –", "1.4 | 1.225 | 5.75 | 0.0 | –", "2.2 | 1.485 | 1.7 | 0.0 | 0.24", "apart | 1.602 | – | 0.0 | 0.24"]}, "rigid_opening_clean_r2SCAN": {"columns": ["opening_ang", "energy_J_per_m2", "traction_GPa", "gap_eV"], "rows": ["0 | 0.0 | 0.0 | 1.02", "0.25 | 0.146 | 10.3 | 0.9", "0.45 | 0.391 | 13.7 | 0.81", "0.65 | 0.676 | 14.5 | 0.74", "0.9 | 1.028 | 13.4 | 0.64", "1.4 | 1.589 | 8.82 | 0.47", "2.2 | 2.039 | 3.13 | 0.4", "apart | 2.26 | – | 0.55"]}, "notes_on_the_results": {"doubts": ["From either of two starts, a single point for PBEsol's value kept under half the moments of the state that it repeats, so it may be another magnetic state's."]}, "run_times": ["r²SCAN relaxation of the crystal, in VASP (2 atoms): 186 s on 16 vCPUs (AMD EPYC).", "a search of cuts and their faces on the learned potential PET-MAD (14 atoms): 128 s on 16 vCPUs (AMD EPYC).", "r²SCAN relaxation of a slab, in VASP, 8 runs (14 to 15 atoms): 174 to 2,720 s each on 16 vCPUs (AMD EPYC, Intel Xeon).", "r²SCAN relaxation of a slab, from a shake, in VASP, 2 runs (14 to 15 atoms): 791 to 962 s each on 16 vCPUs (AMD EPYC, Intel Xeon).", "a search of faces in a wider cell on the learned potential PET-MAD (14 atoms): 208 s on 16 vCPUs (AMD EPYC).", "a search of a guest's sites on the learned potential PET-MAD (14 atoms): 136 s on 16 vCPUs (AMD EPYC).", "r²SCAN single point of the closed cell, in VASP, 5 runs (14 to 15 atoms): 98 to 462 s each on 16 vCPUs (AMD EPYC, Intel Xeon).", "r²SCAN single point of a slab, in VASP, 6 runs (14 to 15 atoms): 130 to 2,346 s each on 16 vCPUs (AMD EPYC, Intel Xeon).", "r²SCAN single point of a partly opened cut, in VASP, 13 runs (14 to 15 atoms): 212 to 2,137 s each on 16 vCPUs (AMD EPYC, Intel Xeon).", "PBEsol relaxation of the crystal, in VASP (2 atoms): 40 s on 16 vCPUs (AMD EPYC).", "PBEsol single point of the closed cell, in VASP, 2 runs (14 to 15 atoms): 90 to 419 s each on 16 vCPUs (AMD EPYC, Intel Xeon).", "PBEsol single point of a slab, in VASP, 5 runs (14 to 15 atoms): 200 to 757 s each on 16 vCPUs (AMD EPYC).", "PBEsol single point of a partly opened cut, in VASP, 2 runs (14 to 15 atoms): 214 to 542 s each on 16 vCPUs (AMD EPYC).", "r²SCAN+rVV10 single point of the closed cell, in VASP, 2 runs (14 to 15 atoms): 188 to 791 s each on 16 vCPUs (AMD EPYC, Intel Xeon).", "r²SCAN+rVV10 single point of a slab, in VASP, 4 runs (14 to 15 atoms): 371 to 1,152 s each on 16 vCPUs (AMD EPYC, Intel Xeon).", "r²SCAN+rVV10 single point of a partly opened cut, in VASP, 2 runs (14 to 15 atoms): 394 to 1,074 s each on 16 vCPUs (AMD EPYC).", "HSE06 single point of the closed cell, in VASP, 3 runs (14 to 15 atoms): 863 to 2,526 s each on 32 vCPUs (AMD EPYC, Intel Xeon).", "HSE06 single point of a slab, in VASP, 2 runs (14 to 15 atoms): 2,311 to 3,300 s each on 32 vCPUs (AMD EPYC, Intel Xeon).", "a search of a guest's sites under the faces on the learned potential PET-MAD (14 atoms): 35 s on 16 vCPUs (Intel Xeon).", "r²SCAN trial of moments, in VASP, 5 runs (15 atoms): 444 to 812 s each on 16 vCPUs (AMD EPYC, Intel Xeon).", "a search of a guest's sites in the crystal on the learned potential PET-MAD (14 atoms): 53 s on 16 vCPUs (Intel Xeon).", "r²SCAN relaxation of the crystal with its guest, in VASP, 6 runs (15 atoms): 403 to 1,277 s each on 16 vCPUs (AMD EPYC, Intel Xeon).", "r²SCAN relaxation of the crystal with its guest, from a shake, in VASP (15 atoms): 1,124 s on 16 vCPUs (AMD EPYC)."]}